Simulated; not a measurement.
{"formula": "V5Cu4Si4", "space_group": "I4/m", "property": "a calculation that gave no result", "of": {"calculation": "magnetocrystalline anisotropy", "settings": {"functional": "r2SCAN", "self-consistent": false}}, "method": {"name": "magnetocrystalline anisotropy, for the crystal as relaxed in r²SCAN", "program": "dft"}, "caution": "The crystal's structure or ground state is in some doubt; see the notes after the results.", "structure": {"cell": {"a": 9.715, "c": 3.471}, "sites": [["V", "2a", 0, 0, 0], ["V", "8h", 0.3072, 0.3772, 0], ["Cu", "8h", 0.105, 0.5864, 0], ["Si", "8h", 0.0642, 0.2436, 0]], "relaxed_in": "r²SCAN", "starting_structure": "a guess, made by putting other elements into another crystal's structure, and relaxing or resizing it with learned potentials"}, "ground_state": {"method": "r²SCAN", "program": "dft", "energy_above_hull_meV_per_atom": 58, "magnetic_order": "antiferromagnetic", "kind_of_order_is_decided_in_this_method": false}, "notes_on_the_results": {"notes": ["The anisotropy is not settled, since the spins' response to spin–orbit coupling comes out unstable. An unstable response may be the method's fault, or the calculated collinear order may be no minimum.", "The remaining notes are on the crystal's structure and ground state.", "The magnetic order is undecided, since the lowest states are too close to rank with confidence. Only some starts reach its moments, and DFT often gives such a metal moments that the real one lacks, so this one's may not be real."]}, "run_times": {"this_calculation": ["r²SCAN single point with force-theorem magnetic anisotropy, stopped by an error, 3 runs (13 atoms, 375 k-points, spin-polarised): 4.5 to 6.9 min each on 16 vCPUs, summing to 18 min."]}}